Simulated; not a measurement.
{"formula": "FrLa2CuS4", "space_group": "Cmcm", "property": "relaxed structure and formation energy", "method": {"name": "r²SCAN+rVV10", "program": "dft", "known_error": "On compounds with a large volume per atom in our tests, it missed measured formation enthalpies by 0.06 eV per atom and volumes by 1.7% on average."}, "notes": ["A learned potential took the relaxation's first steps, and DFT finished it. No distortion of lower symmetry was looked for, except any that an order of spins or orbitals brings, so the crystal may be unstable against one.", "The values with spin–orbit coupling rest on a further run, with no atom moved. All the others leave it out.", "The hull is built from a list of measured and predicted phases of these elements, in the same method. Most of those were relaxed by a learned potential and then loosely by DFT, which in a few left the potential's cell as it was.", "A label such as S1 counts that element's sites, in the structure's order.", "Our list of phases has no other structure of this formula, so none was compared.", "Nearly all the compounds of Fr from which the hull is built are copies of like elements' compounds, so a missing competing phase is likelier than usual.", "Francium has no stable isotope, so this crystal is radioactive.", "r²SCAN+rVV10 puts Cu's and Ag's filled d levels too high, so such a compound's gap is typically 0.6 to 1.1 eV too narrow, and can close."], "values": {"formation_energy_eV_per_atom": -1.941, "energy_above_hull_meV_per_atom": 0, "band_gap_eV": 1.18, "gap_is_direct": false, "least_direct_gap_eV": 1.19, "density_g_per_cm3": 5.27, "volume_Å3_per_atom": 27.28, "magnetic_order": "none", "formation_energy_with_spin_orbit_eV_per_atom": -1.943, "band_gap_with_spin_orbit_eV": 1.17, "least_direct_gap_with_spin_orbit_eV": 1.17, "dimensions_of_bonding": 3, "is_polar": false, "nearest_neighbours_Å": {"Cu–S": 2.34, "La–S": 2.8, "Fr–S": 3.49}, "neighbours": {"Fr": "8 S (2 at 3.49, 4 at 3.56 and 2 at 3.85 Å) [1 more S at 4.56 Å]", "La": "6 S at 2.80 to 3.00 Å and 2 Cu at 3.47 Å [LaS₆ octahedron, angles 82 to 98°]", "Cu": "4 S (2 at 2.34 and 2 at 2.41 Å) and 4 La at 3.47 Å [CuS₄ tetrahedron, angles 106 to 120°]", "S1": "4 La at 3.00 Å and 2 Fr at 3.85 Å", "S2": "2 Cu at 2.41 Å (120° apart), 2 La at 2.80 Å and 2 Fr at 3.49 Å", "S3": "1 Cu at 2.34 Å, 3 La (2 at 2.85 and 1 at 2.90 Å) and 2 Fr at 3.56 Å"}, "shortest_distances_of_other_pairs_Å": {"Fr–Cu": 3.95}, "lowest_mixture_of_other_formulas": [{"formula": "LaCuS2", "space_group": "Pnma", "share_of_atoms": 0.5, "formation_energy_eV_per_atom": -1.718, "structure_is_from": "our own calculations"}, {"formula": "FrLaS2", "space_group": "P6_3/mmc", "share_of_atoms": 0.5, "formation_energy_eV_per_atom": -2.151, "structure_is_by_analogy": true}], "energy_above_that_mixture_meV_per_atom": -7}, "structure": {"cell": {"a": 4.177, "b": 14.71, "c": 14.209}, "sites": [["Fr", "4c", 0, 0.1015, 0.25], ["La", "8f", 0, 0.3655, 0.0588], ["Cu", "4c", 0, 0.8295, 0.25], ["S", "4a", 0, 0, 0], ["S", "4c", 0, 0.4118, 0.25], ["S", "8f", 0, 0.256, 0.611]], "relaxed_in": "r²SCAN+rVV10", "before_relaxation": {"source": "a guess, made by putting other elements into another crystal's structure, with its cell estimated from like compounds, by learned potentials and a fit to DFT's volumes", "space_group": "Cmcm", "cell": {"a": 4.216, "b": 14.737, "c": 14.276}, "sites": [["Fr", "4c", 0, 0.1041, 0.25], ["La", "8f", 0, 0.3668, 0.0592], ["Cu", "4c", 0, 0.831, 0.25], ["S", "4a", 0, 0, 0], ["S", "4c", 0, 0.4133, 0.25], ["S", "8f", 0, 0.2551, 0.6105]]}}, "notes_on_the_results": {"notes": ["Through its 6 S, La shares edges with 5 La and 2 Cu, and corners with 3 La (La–S–La 152 to 180°) and 1 Cu. Through its 4 S, Cu shares edges with 4 La, and corners with 2 La and 2 Cu (Cu–S–Cu 120°). That count leaves out Fr.", "The formation energy is relative to bcc Fr (a calculated form, as the solid has never been made), double hcp La, fcc Cu and orthorhombic S₈.", "The relaxed crystal is itself among the listed phases, one built by analogy with a form of CsLa₂CuS₄.", "No moments survive from a start with parallel spins.", "The band gap is indirect, from a point near k = (0, 1, 0.33) to the zone-boundary point k = (0, 1, 0). At their nearest, the two edges' k-points lie 0.15 Å⁻¹ apart. The least direct gap lies at the zone-boundary point k = (0, 1, 0). Here k is in the reciprocal axes of the conventional cell."]}, "run_times": {"relaxation_and_ground_state": ["The learned potential PET-MAD, first guess at the structure, which DFT may not use (16 atoms): 14 s on 4 vCPUs (Intel Xeon).", "r²SCAN+rVV10 single point, 2 runs (16 atoms): 60 s (20 k-points) and 2.0 min (24 k-points, spin-polarised) on 4 vCPUs (Intel Xeon).", "r²SCAN+rVV10 single point (16 atoms, 96 k-points): 15 s on 16 vCPUs (AMD EPYC).", "r²SCAN+rVV10 relaxation (16 atoms, 24 k-points, 7 steps): 75 s on 16 vCPUs (AMD EPYC).", "r²SCAN+rVV10 single point with band energies (16 atoms, 24 k-points, bands at 60 k-points): 27 s on 16 vCPUs (AMD EPYC).", "r²SCAN+rVV10 single point with band energies (16 atoms, 24 k-points, bands at 14 k-points): 69 s on 4 vCPUs (Intel Xeon).", "r²SCAN+rVV10+SOC single point with band energies (16 atoms, 20 k-points, bands at 12 k-points): 2.5 min on 16 vCPUs (Intel Xeon).", "Together these used 89 vCPU-minutes."]}}